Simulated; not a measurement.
{"formula": "Ca6Ag2Al", "space_group": "Immm", "property": "Bader charges", "method": {"name": "r²SCAN, with Bader's analysis of the density", "program": "our DFT code", "known_error": "In our tests on over 100 crystals, our DFT code's and VASP's mean charges of an element differed by 0.01 e in the median, and by about 0.3 e at most, in perchlorates, where our DFT code's match a calculation with all the electrons."}, "notes": ["Sites are numbered by element in the order of the structure's list, and are given only where an element's atoms differ by 0.05 e or more.", "A Bader charge is not an oxidation state: in a salt it's usually smaller, and in an alloy it also counts how the atoms share the space.", "Our own script averages the atoms' charges, and gives any maximum of the density on a bond between two like atoms of a non-metal or metalloid to those atoms.", "Electrons between the atoms, as in an electride, count as an atom's unless the density has a maximum there."], "structure": {"cell": {"a": 9.82, "b": 10.269, "c": 11.094}, "sites": [["Ca", "8l", 0, 0.3139, 0.2457], ["Ca", "8m", 0.1962, 0, 0.1625], ["Ca", "8n", 0.2839, 0.321, 0], ["Ag", "4g", 0, 0.1786, 0], ["Ag", "4i", 0, 0, 0.3716], ["Al", "2b", 0, 0.5, 0.5], ["Al", "2d", 0.5, 0, 0.5]], "relaxed_in": "r²SCAN", "starting_structure": "a guess, made by putting other elements into a known structure and scaling its cell"}, "values": {"mean_charges_e": {"Ca": 1.19, "Ag": -2.28, "Al": -2.6}, "charges_of_unlike_sites_e": {"Ca1": 1.16, "Ca2": 1.19, "Ca3": 1.24, "Ag1": -2.25, "Ag2": -2.31, "Al1": -3.1, "Al2": -2.11}, "mean_basin_volumes_Å3": {"Ca": 19.1, "Ag": 51.2, "Al": 62.5}}, "ground_state": {"method": "r²SCAN", "program": "our DFT code", "energy_above_hull_meV_per_atom": 24, "magnetic_order": "none"}, "run_times": {"this_property": ["Our DFT code, r²SCAN single point with Bader charges (18 atoms, 192 k-points): 21 s on 16 vCPUs (Intel Xeon)."]}}